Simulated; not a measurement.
{"series": "On bare CoO(100), one Co atom takes 2 Cl and then one CO after another", "what_changes": "their number", "about": "These values are gathered from the members' own records, and the series may have further members that aren't given here. A pair of members is compared in the methods that have both. The methods disagree on it if two put it in opposite orders, each by more than any stated margin, and it's otherwise too close to tell if one is within that margin. Signs are counted likewise. A percentage is null where the mean size is within the margin. Agreement between methods doesn't show that they're right.", "quantities": [{"quantity": "the energy to take up the last ligand, in eV", "methods_and_checks": ["A model of a step in thermal atomic layer etching. Materials and reagents are varied systematically, so this pair needn't be a known or workable etch. Each value is the energy of its equation's right side less the left, so a large positive one is a very unfavourable step. What isn't in square brackets is a gas. Each gas is the one written molecule, though some would condense or form dimers, as those of Al and Ga do strongly. Plane-wave PAW DFT, with no zero-point terms. Learned potentials proposed the structures, r²SCAN+rVV10 converged them, and any other method is a single point on those. RPBE has no dispersion term, so can put a state that dispersion binds, as it does a large adsorbed molecule, far too high. This sort of step hasn't been checked against measurements on surfaces. With two or more ligands on the atom, one search alone can miss a far lower form. "], "members": [{"member": "1", "note": "[Co with 2 Cl, 2 H] + CO → [Co with 2 Cl and 1 CO, 2 H]. In r²SCAN+rVV10 another spin of the surface lies within 0.3 eV, which the other methods didn't calculate and may prefer. With 2 Cl and 1 CO, the Co atom has moved 3.4 Å from its site, and is already partly removed. In the surface with 2 Cl and 1 CO on its Co atom and 2 H on its O atoms, the gap has all but closed in r²SCAN+rVV10, and the methods can differ much over that. By a learned potential, the surface with 2 Cl and 1 CO on its Co atom and 2 H on its O atoms is metastable by about 0.7 eV. HSE06-D3(BJ) and rev-vdW-DF2 are less sure here. Its own record lists a doubt.", "r²SCAN+rVV10": -0.92, "HSE06-D3(BJ)": 0.99, "rev-vdW-DF2": -1.42, "RPBE": -0.92}, {"member": "2", "note": "[Co with 2 Cl and 1 CO, 2 H] + CO → [Co with 2 Cl and 2 CO, 2 H]. In r²SCAN+rVV10 another spin of the surface lies within 0.3 eV, which the other methods didn't calculate and may prefer. With 2 Cl and 1 CO, the Co atom has moved 3.4 Å from its site, and is already partly removed. In the surface with 2 Cl and 1 CO on its Co atom and 2 H on its O atoms, the gap has all but closed in r²SCAN+rVV10, and the methods can differ much over that. On the surface CoC₂O₂Cl₂ is held as an anion, with a Bader charge of -0.8. With 2 Cl and 2 CO, the Co atom has moved 3.8 Å from its site, and is already partly removed. In the surface with 2 Cl and 2 CO on its Co atom and 2 H on its O atoms, the gap has all but closed in r²SCAN+rVV10, and the methods can differ much over that. By a learned potential, the surface with 2 Cl and 2 CO on its Co atom and 2 H on its O atoms is metastable by about 1.0 eV. HSE06-D3(BJ) and rev-vdW-DF2 are less sure here. Its own record lists a doubt.", "r²SCAN+rVV10": -0.96, "HSE06-D3(BJ)": -0.5, "rev-vdW-DF2": -1.2, "RPBE": -0.74}], "agreement": {"margin": 0.03, "all methods but RPBE": {"on_each_member's_sign": {"agree": 1, "disagree": 1}, "on_each_pair's_order": {"agree": 0, "disagree": 1}}, "all methods": {"on_each_member's_sign": {"agree": 1, "disagree": 1}, "on_each_pair's_order": {"agree": 0, "disagree": 1}}, "HSE06-D3(BJ) against r²SCAN+rVV10": {"on_each_member's_sign": {"agree": 1, "disagree": 1}, "on_each_pair's_order": {"agree": 1, "disagree": 0}, "mean_difference": 1.19, "mean_absolute_difference_as_percent_of_the_mean_size": 126.1, "mean_absolute_difference_in_changes_between_members_as_percent_of_their_mean_size": 3625.0}, "rev-vdW-DF2 against r²SCAN+rVV10": {"on_each_member's_sign": {"agree": 2, "disagree": 0}, "on_each_pair's_order": {"agree": 0, "disagree": 1}, "mean_difference": -0.37, "mean_absolute_difference_as_percent_of_the_mean_size": 39.4, "mean_absolute_difference_in_changes_between_members_as_percent_of_their_mean_size": 650.0}, "RPBE against r²SCAN+rVV10": {"on_each_member's_sign": {"agree": 2, "disagree": 0}, "on_each_pair's_order": {"agree": 0, "disagree": 1}, "mean_difference": 0.11, "mean_absolute_difference_as_percent_of_the_mean_size": 11.7, "mean_absolute_difference_in_changes_between_members_as_percent_of_their_mean_size": 550.0}}}, {"quantity": "the energy for the atom to leave with its ligands, in eV", "methods_and_checks": ["A model of a step in thermal atomic layer etching. Materials and reagents are varied systematically, so this pair needn't be a known or workable etch. Each value is the energy of its equation's right side less the left, so a large positive one is a very unfavourable step. What isn't in square brackets is a gas. Each gas is the one written molecule, though some would condense or form dimers, as those of Al and Ga do strongly. Plane-wave PAW DFT, with no zero-point terms. Learned potentials proposed the structures, r²SCAN+rVV10 converged them, and any other method is a single point on those. RPBE has no dispersion term, so can put a state that dispersion binds, as it does a large adsorbed molecule, far too high. This sort of step hasn't been checked against measurements on surfaces. With two or more ligands on the atom, one search alone can miss a far lower form. "], "members": [{"member": "1", "note": "[Co with 2 Cl and 1 CO, 2 H] → [vacancy, 2 H] + CoCl₂(CO). In r²SCAN+rVV10 another spin of the surface lies within 0.3 eV, which the other methods didn't calculate and may prefer. With 2 Cl and 1 CO, the Co atom has moved 3.4 Å from its site, and is already partly removed. In the surface with 2 Cl and 1 CO on its Co atom and 2 H on its O atoms, the gap has all but closed in r²SCAN+rVV10, and the methods can differ much over that. In r²SCAN+rVV10 another spin of CoCl₂(CO) lies within 0.3 eV, which the other methods didn't calculate and may prefer. By a learned potential, the surface with 2 Cl and 1 CO on its Co atom and 2 H on its O atoms is metastable by about 0.7 eV. HSE06-D3(BJ) and rev-vdW-DF2 are less sure here. Its own record lists a doubt.", "r²SCAN+rVV10": 3.46, "HSE06-D3(BJ)": 2.41, "rev-vdW-DF2": 3.11, "RPBE": 1.76}, {"member": "2", "note": "[Co with 2 Cl and 2 CO, 2 H] → [vacancy, 2 H] + CoCl₂(CO)₂. In r²SCAN+rVV10 another spin of the surface lies within 0.3 eV, which the other methods didn't calculate and may prefer. On the surface CoC₂O₂Cl₂ is held as an anion, with a Bader charge of -0.8. With 2 Cl and 2 CO, the Co atom has moved 3.8 Å from its site, and is already partly removed. In the surface with 2 Cl and 2 CO on its Co atom and 2 H on its O atoms, the gap has all but closed in r²SCAN+rVV10, and the methods can differ much over that. In r²SCAN+rVV10 another spin of CoCl₂(CO)₂ lies within 0.3 eV, which the other methods didn't calculate and may prefer. By a learned potential, the surface with 2 Cl and 2 CO on its Co atom and 2 H on its O atoms is metastable by about 1.0 eV. HSE06-D3(BJ) and rev-vdW-DF2 are less sure here. Its own record lists a doubt.", "r²SCAN+rVV10": 3.25, "HSE06-D3(BJ)": 1.8, "rev-vdW-DF2": 3.17, "RPBE": 1.66}], "agreement": {"margin": 0.03, "all methods but RPBE": {"on_each_member's_sign": {"agree": 2, "disagree": 0}, "on_each_pair's_order": {"agree": 0, "disagree": 1}}, "all methods": {"on_each_member's_sign": {"agree": 2, "disagree": 0}, "on_each_pair's_order": {"agree": 0, "disagree": 1}}, "HSE06-D3(BJ) against r²SCAN+rVV10": {"on_each_member's_sign": {"agree": 2, "disagree": 0}, "on_each_pair's_order": {"agree": 1, "disagree": 0}, "mean_difference": -1.25, "mean_absolute_difference_as_percent_of_the_mean_size": 37.3, "mean_absolute_difference_in_changes_between_members_as_percent_of_their_mean_size": 190.5}, "rev-vdW-DF2 against r²SCAN+rVV10": {"on_each_member's_sign": {"agree": 2, "disagree": 0}, "on_each_pair's_order": {"agree": 0, "disagree": 1}, "mean_difference": -0.215, "mean_absolute_difference_as_percent_of_the_mean_size": 6.4, "mean_absolute_difference_in_changes_between_members_as_percent_of_their_mean_size": 128.6}, "RPBE against r²SCAN+rVV10": {"on_each_member's_sign": {"agree": 2, "disagree": 0}, "on_each_pair's_order": {"agree": 1, "disagree": 0}, "mean_difference": -1.65, "mean_absolute_difference_as_percent_of_the_mean_size": 49.0, "mean_absolute_difference_in_changes_between_members_as_percent_of_their_mean_size": 52.4}}}, {"quantity": "the energy of the whole removal from this site, in eV", "methods_and_checks": ["A model of a step in thermal atomic layer etching. Materials and reagents are varied systematically, so this pair needn't be a known or workable etch. Each value is the energy of its equation's right side less the left, so a large positive one is a very unfavourable step. What isn't in square brackets is a gas. Each gas is the one written molecule, though some would condense or form dimers, as those of Al and Ga do strongly. Plane-wave PAW DFT, with no zero-point terms. Learned potentials proposed the structures, r²SCAN+rVV10 converged them, and any other method is a single point on those. RPBE has no dispersion term, so can put a state that dispersion binds, as it does a large adsorbed molecule, far too high. This sort of step hasn't been checked against measurements on surfaces. With two or more ligands on the atom, one search alone can miss a far lower form. "], "members": [{"member": "1", "note": "[surface] + 2 HCl + CO → [vacancy, 2 H] + CoCl₂(CO). In r²SCAN+rVV10 another spin of CoCl₂(CO) lies within 0.3 eV, which the other methods didn't calculate and may prefer. The Co ion's spin changes, on which methods differ much. HSE06-D3(BJ) and rev-vdW-DF2 are less sure here. Its own record lists a doubt.", "r²SCAN+rVV10": -0.7, "HSE06-D3(BJ)": 0.21, "rev-vdW-DF2": -1.74, "RPBE": -1.49}, {"member": "2", "note": "[surface] + 2 HCl + 2 CO → [vacancy, 2 H] + CoCl₂(CO)₂. In r²SCAN+rVV10 another spin of CoCl₂(CO)₂ lies within 0.3 eV, which the other methods didn't calculate and may prefer. The Co ion's spin changes, on which methods differ much. HSE06-D3(BJ) and rev-vdW-DF2 are less sure here. Its own record lists a doubt.", "r²SCAN+rVV10": -1.87, "HSE06-D3(BJ)": -0.9, "rev-vdW-DF2": -2.88, "RPBE": -2.34}], "agreement": {"margin": 0.03, "all methods but RPBE": {"on_each_member's_sign": {"agree": 1, "disagree": 1}, "on_each_pair's_order": {"agree": 1, "disagree": 0}}, "all methods": {"on_each_member's_sign": {"agree": 1, "disagree": 1}, "on_each_pair's_order": {"agree": 1, "disagree": 0}}, "HSE06-D3(BJ) against r²SCAN+rVV10": {"on_each_member's_sign": {"agree": 1, "disagree": 1}, "on_each_pair's_order": {"agree": 1, "disagree": 0}, "mean_difference": 0.94, "mean_absolute_difference_as_percent_of_the_mean_size": 73.2, "mean_absolute_difference_in_changes_between_members_as_percent_of_their_mean_size": 5.1}, "rev-vdW-DF2 against r²SCAN+rVV10": {"on_each_member's_sign": {"agree": 2, "disagree": 0}, "on_each_pair's_order": {"agree": 1, "disagree": 0}, "mean_difference": -1.02, "mean_absolute_difference_as_percent_of_the_mean_size": 79.8, "mean_absolute_difference_in_changes_between_members_as_percent_of_their_mean_size": 2.6}, "RPBE against r²SCAN+rVV10": {"on_each_member's_sign": {"agree": 2, "disagree": 0}, "on_each_pair's_order": {"agree": 1, "disagree": 0}, "mean_difference": -0.63, "mean_absolute_difference_as_percent_of_the_mean_size": 49.0, "mean_absolute_difference_in_changes_between_members_as_percent_of_their_mean_size": 27.4}}}, {"quantity": "the energy of the whole removal from the bulk crystal, in eV", "methods_and_checks": ["A model of a step in thermal atomic layer etching. Materials and reagents are varied systematically, so this pair needn't be a known or workable etch. Each value is the energy of its equation's right side less the left, so a large positive one is a very unfavourable step. What isn't in square brackets is a gas. Each gas is the one written molecule, though some would condense or form dimers, as those of Al and Ga do strongly. Plane-wave PAW DFT, with no zero-point terms. Learned potentials proposed the structures, r²SCAN+rVV10 converged them, and any other method is a single point on those. RPBE has no dispersion term, so can put a state that dispersion binds, as it does a large adsorbed molecule, far too high. This sort of step hasn't been checked against measurements on surfaces. With two or more ligands on the atom, one search alone can miss a far lower form. "], "members": [{"member": "1", "note": "[Co's share of the crystal] + 2 HCl + CO → CoCl₂(CO) + H₂O. In r²SCAN+rVV10 another spin of CoCl₂(CO) lies within 0.3 eV, which the other methods didn't calculate and may prefer. The Co ion's spin changes, on which methods differ much. Its own record lists a doubt.", "r²SCAN+rVV10": -0.03, "HSE06-D3(BJ)": 0.5, "rev-vdW-DF2": -0.74, "RPBE": -1.3}, {"member": "2", "note": "[Co's share of the crystal] + 2 HCl + 2 CO → CoCl₂(CO)₂ + H₂O. In r²SCAN+rVV10 another spin of CoCl₂(CO)₂ lies within 0.3 eV, which the other methods didn't calculate and may prefer. The Co ion's spin changes, on which methods differ much. Its own record lists a doubt.", "r²SCAN+rVV10": -1.2, "HSE06-D3(BJ)": -0.61, "rev-vdW-DF2": -1.88, "RPBE": -2.14}], "agreement": {"margin": 0.03, "all methods but RPBE": {"on_each_member's_sign": {"agree": 1, "disagree": 1}, "on_each_pair's_order": {"agree": 1, "disagree": 0}}, "all methods": {"on_each_member's_sign": {"agree": 1, "disagree": 1}, "on_each_pair's_order": {"agree": 1, "disagree": 0}}, "HSE06-D3(BJ) against r²SCAN+rVV10": {"on_each_member's_sign": {"agree": 1, "disagree": 0, "too_close_to_tell": 1}, "on_each_pair's_order": {"agree": 1, "disagree": 0}, "mean_difference": 0.56, "mean_absolute_difference_as_percent_of_the_mean_size": 91.1, "mean_absolute_difference_in_changes_between_members_as_percent_of_their_mean_size": 5.1}, "rev-vdW-DF2 against r²SCAN+rVV10": {"on_each_member's_sign": {"agree": 1, "disagree": 0, "too_close_to_tell": 1}, "on_each_pair's_order": {"agree": 1, "disagree": 0}, "mean_difference": -0.695, "mean_absolute_difference_as_percent_of_the_mean_size": 113.0, "mean_absolute_difference_in_changes_between_members_as_percent_of_their_mean_size": 2.6}, "RPBE against r²SCAN+rVV10": {"on_each_member's_sign": {"agree": 1, "disagree": 0, "too_close_to_tell": 1}, "on_each_pair's_order": {"agree": 1, "disagree": 0}, "mean_difference": -1.1, "mean_absolute_difference_as_percent_of_the_mean_size": 179.7, "mean_absolute_difference_in_changes_between_members_as_percent_of_their_mean_size": 28.2}}}]}